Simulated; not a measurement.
{"material": "amorphous Ge₃₄Si₁₄Sb₉Se₄₃", "family": "chalcogenide glasses", "design": {"Ge": 34, "As": 0, "Sb": 9, "Si": 14, "Ga": 0, "chalcogens": {"Se": 100}}, "nominal_atomic_percent": {"Ge": 34, "Si": 14, "Sb": 9, "Se": 43.0}, "method": "One small cell of this glass, which a learned potential quenched from the melt. r²SCAN-D3 in the DFT code relaxed the atoms without spin, in a cell whose volume the potential had set, and HSE06 was run on the result. A gap lies between a cell's highest filled and lowest empty levels at Γ. The gap without tail states leaves about four orbitals per hundred atoms out of each band. The formation energy is from the elements' crystals, with no correction. The quench is many orders of magnitude faster than any real melt's, and the glass has no hydrogen or pores, so a deposited film may be denser or lighter. This composition may crystallise or unmix when it is really melted. In tests r²SCAN-D3 lowered the potential's resting cells by 20 to 75 meV/atom, so the potential's structures are approximate.", "check_against_measurements": "None of these values has been checked against measurements.", "atoms_in_the_cell": {"Ge": 27, "Sb": 8, "Se": 35, "Si": 11}, "shows_crystalline_order": false, "formation_energy_ev_per_atom": -0.109, "r2scan_gap_ev": 0.566, "r2scan_gap_without_tail_states_ev": 1.378, "hse06_gap_ev": 0.738, "hse06_gap_without_tail_states_ev": 1.735, "relaxation": {"converged": true, "steps": 11, "energy_change_ev": -2.646, "largest_force_left_ev_per_angstrom": 0.062}, "structure_from_the_learned_potential": {"cubic_cell_side_angstrom": 13.2, "positions_angstrom": {"Ge": [[3.625, 8.18, 1.105], [9.431, 4.452, 4.987], [3.876, 5.904, 0.062], [6.241, 1.833, 0.245], [4.328, 10.095, 12.986], [12.829, 10.13, 10.655], [7.591, 5.104, 8.696], [5.708, 9.666, 10.953], [7.215, 9.841, 5.301], [4.609, 8.301, 7.564], [0.346, 12.831, 2.028], [7.445, 7.231, 0.455], [7.939, 1.916, 10.148], [2.389, 11.476, 12.32], [9.745, 4.365, 7.473], [7.705, 2.908, 4.046], [7.497, 12.662, 10.373], [5.876, 3.11, 2.334], [10.625, 7.981, 1.035], [6.407, 6.658, 7.139], [3.439, 0.357, 0.002], [11.776, 0.651, 5.224], [12.944, 7.393, 11.181], [8.909, 11.53, 12.295], [8.648, 6.814, 4.17], [4.841, 5.967, 10.861], [12.335, 6.676, 4.115]], "Sb": [[10.231, 1.998, 8.638], [5.75, 12.315, 0.768], [3.629, 8.253, 10.045], [5.108, 10.773, 6.674], [1.191, 7.884, 2.551], [3.888, 1.663, 3.778], [3.623, 10.758, 4.22], [11.334, 4.351, 3.147]], "Se": [[9.376, 5.856, 1.316], [11.401, 3.758, 12.237], [6.991, 8.821, 2.996], [1.917, 3.649, 7.809], [8.616, 1.06, 2.75], [8.367, 8.01, 6.484], [2.434, 5.638, 3.257], [8.893, 11.459, 4.88], [2.746, 7.484, 6.308], [10.611, 8.342, 3.629], [4.347, 2.206, 12.003], [11.635, 0.831, 1.203], [12.901, 6.835, 0.619], [11.0, 12.296, 11.073], [7.011, 1.449, 5.882], [0.471, 1.353, 11.097], [0.558, 10.904, 0.582], [8.457, 11.743, 8.322], [1.285, 3.226, 1.121], [1.719, 11.229, 10.045], [11.789, 9.971, 8.433], [12.893, 0.428, 7.505], [5.721, 5.405, 5.186], [0.072, 2.626, 4.691], [1.363, 5.598, 10.668], [12.478, 7.114, 6.517], [3.004, 0.663, 6.139], [9.121, 9.362, 11.105], [7.239, 6.346, 10.848], [6.236, 3.162, 9.032], [10.869, 6.653, 10.024], [5.221, 11.95, 10.167], [13.111, 11.989, 4.169], [5.845, 5.443, 1.432], [8.217, 2.629, 12.401]], "Si": [[0.2, 4.427, 9.084], [12.121, 2.849, 10.26], [4.71, 8.589, 3.204], [10.07, 10.802, 9.599], [12.86, 2.215, 13.07], [7.384, 13.057, 4.282], [5.259, 12.608, 3.295], [3.973, 6.768, 4.537], [11.672, 5.699, 8.098], [2.183, 1.21, 1.841], [1.155, 1.88, 6.576]]}}, "structure_relaxed_by_dft": {"cubic_cell_side_angstrom": 13.2, "positions_angstrom": {"Ge": [[3.861, 8.026, 0.862], [9.553, 4.4, 5.013], [3.943, 5.581, 13.076], [6.158, 1.932, 0.218], [4.421, 10.17, 13.009], [12.352, 10.132, 11.284], [7.772, 5.262, 8.563], [5.719, 10.037, 10.923], [7.327, 9.786, 5.097], [4.743, 8.366, 7.443], [0.356, 12.841, 2.246], [7.681, 6.684, 0.255], [7.769, 2.212, 9.986], [2.361, 11.472, 12.393], [9.874, 4.343, 7.472], [7.825, 2.899, 3.939], [7.215, 13.035, 10.207], [5.8, 3.083, 2.418], [10.799, 7.662, 0.999], [6.592, 6.783, 6.994], [3.29, 0.418, 0.084], [11.556, 0.571, 5.246], [13.175, 7.368, 11.105], [8.408, 12.41, 12.408], [8.727, 6.566, 3.827], [5.281, 6.024, 10.905], [12.661, 6.684, 4.358]], "Sb": [[10.164, 1.966, 8.695], [5.529, 12.45, 0.877], [4.049, 8.223, 9.971], [5.245, 10.764, 6.433], [1.473, 7.752, 2.355], [3.846, 1.677, 4.064], [3.539, 10.651, 4.141], [11.712, 4.201, 3.6]], "Se": [[9.526, 5.49, 1.331], [11.477, 3.751, 12.246], [6.961, 9.087, 2.81], [1.968, 3.465, 7.732], [8.644, 0.988, 2.655], [8.507, 8.063, 6.283], [2.617, 5.499, 3.302], [8.941, 11.461, 4.729], [2.882, 7.455, 6.291], [10.809, 8.075, 3.5], [4.233, 2.26, 12.037], [11.71, 0.682, 1.126], [13.094, 6.545, 0.631], [10.601, 12.54, 11.155], [7.051, 1.528, 5.809], [0.482, 1.354, 11.077], [0.911, 10.825, 1.027], [8.254, 11.965, 8.262], [1.229, 3.196, 1.188], [1.227, 11.073, 10.363], [11.309, 9.861, 8.964], [12.686, 0.424, 7.597], [5.762, 5.367, 5.233], [0.163, 2.291, 4.565], [1.558, 5.684, 10.312], [12.292, 7.466, 6.661], [2.705, 0.253, 6.113], [8.161, 9.951, 11.429], [7.693, 6.451, 10.784], [6.099, 3.603, 8.923], [11.086, 6.442, 10.136], [5.012, 12.155, 10.01], [12.748, 11.844, 4.194], [5.911, 5.316, 1.375], [8.155, 2.573, 12.326]], "Si": [[0.245, 4.394, 8.943], [12.16, 2.875, 10.227], [4.74, 8.577, 3.056], [9.627, 11.039, 9.766], [12.869, 2.161, 13.058], [7.412, 13.092, 4.231], [5.179, 12.615, 3.434], [4.101, 6.771, 4.475], [11.768, 5.743, 8.045], [2.158, 1.264, 2.018], [1.077, 1.677, 6.658]]}}, "run_times": ["a learned potential's quench at 0.5 K/ps in LAMMPS, 4 melts to a run, 4 runs (400 atoms): 6,610 to 6,831 s each on 4 vCPUs (AMD EPYC).", "a learned potential's quench of 6 small cells in LAMMPS (80 atoms): 292 s on 4 vCPUs (AMD EPYC).", "r²SCAN-D3 relaxation, 6 runs (78 to 81 atoms): 135 to 252 s each on 16 vCPUs (AMD EPYC, Intel Xeon).", "r²SCAN-D3 single point, 6 runs (78 to 81 atoms): 8 to 34 s each on 16 vCPUs (AMD EPYC, Intel Xeon).", "HSE06 single point, 6 runs (78 to 81 atoms): 31 to 122 s each on 16 vCPUs (AMD EPYC, Intel Xeon)."]}